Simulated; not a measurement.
{"material": "P6/mmm ZrB₂(0001) on R-3 NaBiO₃(0001)", "family": "metals on semiconductors and insulators", "design": {"substrate": "NaBiO3", "film": "ZrB2", "fit": 1}, "method": "One abrupt interface between two stoichiometric slabs in vacuum, at 0 K, with the film strained to the substrate. Indices are on the axes of each space group's standard setting. Each crystal was relaxed beforehand in r²SCAN+rVV10 in VASP. The learned potential PET-MAD ranked its faces and endings, and with D3 chose the arrangement, and but for magnetic metals and some other magnets set the film's thinning and inner displacements and each slab's far face, which DFT holds as they are. r²SCAN+rVV10 in our DFT code (PAW, 480 eV, dipole correction) relaxed up to 6 Å on each side of the interface, and the same atoms of each slab alone, for up to three pairs of endings. The values are those of the pair with the highest work of separation less the cost of its two cuts, which is the potential's less what the bare slabs gain in DFT. Band edges are those of the unstrained bulk crystals in HSE06, plus any spin–orbit shift from r²SCAN in VASP, lined up by the atoms' potentials in each slab's middle, and followed to the interface along any field there.", "check_against_measurements": {"summary": "The barriers were compared with published measurements on 249 pairs, whatever face was measured and with a pair's two barriers related by its measured gap, and were 0.45 eV off for electrons and 0.53 for holes (root mean square), with the largest misses on wide gaps. Their differences between two substrates under one metal beat predicting none, though for electrons only narrowly without the gaps of over 5 eV, but those between two metals on one substrate didn't: they were 0.44 eV off against 0.38, though 70% of those measured at 0.2 eV or more had the right sign. The works were compared with those of 62 pairs, mostly from liquid drops on ceramics or glass and then raised by 28% (the median by which the solid metals' calculated surface energies exceed their liquids' measured surface tensions), and were 0.76 J/m² too high on average, most of all on nitrides, SiC and diamond, and their differences were worse than predicting none (1.04 against 0.54 J/m²). The dipole is unchecked. Where two metals' barriers were calculated to differ by 0.65 eV or more, the measured difference was typically a third of that, so a ranking of metals is the calculation's, and may not hold in real contacts. The 25 electron barriers that were calculated at 0.6 eV or less, with 1.5 eV or more for holes, were 0.5 eV too low on average. About a fifth of the library was added after this comparison: most of its magnets, ordered alloys and semimetals, every crystal of over 24 atoms, and those with Pr, Nd or a noble gas. Eleven electron barriers with those metals, seven of them Cr's, were then 0.77 eV off, or 0.43 without Cr on BN, which was 2.2 eV too low. Three more were stopped unfinished.", "properties": {"electron barrier": {"bar": "missed, with an error in a change of substrate of 0.63 eV, against a bar of 0.40 and 1.31 for predicting no change", "least_change_taken_as_resolved": "0.65 eV"}, "hole barrier": {"bar": "missed, with an error in a change of substrate of 0.80 eV, against a bar of 0.40 and 1.71 for predicting no change", "least_change_taken_as_resolved": "0.8 eV"}}, "failed": {"a barrier's change between two metals on one substrate": "an error of 0.44 eV, against a bar of 0.40 and 0.38 for predicting no change", "work of separation": "an error in a change of 1.04 J/m², against a bar of 0.45 and 0.54 for predicting no change"}}, "known_limit": "Against measurements of liquid metals on crystals with a gap, this method's works of separation did worse than predicting no change. They are those of ideal, clean faces, and can be many times the measured ones, above all on diamond, SiC and nitrides. Our DFT code often warns that a k-mesh, which is shifted off Γ, lacks the crystal's symmetry. For 107 bulk crystals with that warning, the HSE06 gaps were within 0.1 eV of VASP's. Its effect on the slabs is untested.", "warnings": ["Nothing tests how far the two crystals would react in time, or whether this interface could be grown. Other faces, endings or oxygen contents can give very different values."], "caution": "Some of these results are doubtful; see the notes after them.", "substrate": {"formula": "NaBiO3", "space_group": "R-3", "lattice_lengths_A": [5.579, 5.579, 15.631], "face": "(0001)", "cells_in_the_ending": 1, "outer_planes_before_relaxing": "Na, O₃ at 1.0 Å, Bi at 2.0 Å, Bi at 2.4 Å", "on_the_relaxed_bare_face": "each element's outermost atom lies at a depth of 0.0 Å for Na, 0.7 Å for O and 1.8 Å for Bi", "hse06_gap_eV": 2.64, "r2scan_rvv10_gap_without_spin_orbit_coupling_eV": 1.68, "spin_orbit_coupling_included": true, "bare_ionisation_energy_eV": 6.86, "bare_electron_affinity_eV": 4.23}, "film": {"formula": "ZrB2", "space_group": "P6/mmm", "lattice_lengths_A": [3.165, 3.165, 3.547], "face": "(0001)", "cells_in_the_ending": 1, "outer_planes_before_relaxing": "Zr, B₂ at 1.8 Å", "on_the_relaxed_bare_face": "each element's outermost atom lies at a depth of 0.0 Å for Zr and 1.7 Å for B", "note": "The lattice lengths are the unstrained crystal's, and the bare levels the strained film's.", "bare_work_function_eV": 4.68}, "fit": "3 cells of ZrB₂(0001) on 1 of NaBiO₃(0001), with [01-10] along [1-210], in 27.0 Å² and 76 atoms; the film is strained by +1.8% and +1.8% in the plane and −0.8% along its normal", "values": {"electron_barrier_eV": -0.75, "hole_barrier_eV": 3.39, "work_of_separation_J_per_m2": 8.06, "shortest_distance_across_A": 2.24, "interface_dipole_eV": 1.2}, "standard_errors": {"electron_barrier_eV": 0.75, "hole_barrier_eV": 0.75, "interface_dipole_eV": 0.75}, "definitions": {"electron_barrier_eV": "The substrate's conduction edge less the Fermi level.", "hole_barrier_eV": "The Fermi level less the substrate's valence edge.", "work_of_separation_J_per_m2": "The energy to part the interface into two relaxed slabs, with the film still strained.", "shortest_distance_across_A": "The shortest distance between an atom of the substrate and one of the film.", "interface_dipole_eV": "How far joining raises the film's levels against the substrate's, from where a common vacuum level puts them.", "standard_errors": "Rough allowances for tied endings, a field in a slab, charge in r²SCAN's bands or a semimetal's gap on the k-mesh. They aren't statistical, and leave out the method's own error."}, "search": ["the learned potential PET-MAD, with D3's dispersion, relaxed 32 placings of 2 pairs of endings, and has a work of separation of 8.29 J/m² for this one", "NaBiO₃ ends, before relaxing and in one cell of its face, in Na, O₃ at 1.0 Å, Bi at 2.0 Å, Bi at 2.4 Å", "ZrB₂ ends, before relaxing and in one cell of its face, in Zr, B₂ at 1.8 Å"], "other_endings": [], "bonding": "shortest distance across 2.24 Å (Zr–O, the film's atom first); contacts within 1.17 times their covalent radii and 0.7 Å of both atoms' shortest: Zr–O 33.4 per nm² at 2.24–2.30 Å", "structure": {"cell_A": [[5.579, 0.0, 0.0], [-2.79, 4.832, 0.0], [0.0, 0.0, 48.0]], "symbols": "Na O O O Bi Bi O O O Na Na O O O Bi Bi O O O Na Na O O O Bi Bi O O O Na Na O O O Bi Bi O O O Na B B Zr B B Zr B B Zr B B Zr B B Zr B B Zr B B Zr B B Zr B B Zr B B Zr B B Zr B B Zr", "substrate_atoms": 40, "positions_from_the_learned_potential_A": [[2.79, 4.83, 7.4], [3.81, 2.98, 8.13], [1.09, 1.81, 8.13], [3.47, 0.04, 8.13], [0.0, 3.22, 9.23], [2.79, 1.61, 9.4], [-1.0, 1.85, 10.5], [1.69, 3.04, 10.5], [-0.68, 4.78, 10.5], [2.79, 4.83, 11.52], [-0.0, 3.22, 12.39], [0.97, 1.36, 13.38], [3.92, 0.16, 13.38], [3.48, 3.31, 13.38], [2.79, 1.61, 14.39], [-0.0, 0.0, 14.75], [1.82, 0.25, 15.76], [4.45, 1.45, 15.76], [2.1, 3.13, 15.76], [0.0, 3.22, 16.75], [2.79, 1.61, 17.6], [0.97, 4.58, 18.59], [-1.66, 3.38, 18.59], [0.69, 1.7, 18.59], [-0.0, 0.0, 19.61], [0.0, 3.22, 19.96], [1.82, 3.47, 20.97], [-1.13, 4.67, 20.97], [-0.69, 1.52, 20.97], [2.79, 1.61, 21.79], [0.0, 0.01, 22.63], [3.66, 3.21, 24.08], [0.97, 1.59, 24.09], [3.71, 0.08, 24.07], [-0.01, 3.24, 25.02], [2.78, 1.62, 25.24], [-0.9, 1.59, 27.24], [1.87, 3.27, 27.24], [1.82, 0.01, 27.25], [5.57, 0.01, 25.64], [0.0, 0.02, 40.59], [-0.93, 1.62, 40.6], [0.93, 1.62, 39.0], [0.0, 0.02, 37.22], [-0.93, 1.63, 37.22], [0.93, 1.63, 35.47], [0.0, 0.02, 33.71], [-0.93, 1.63, 33.71], [0.93, 1.63, 31.97], [0.0, 0.01, 30.18], [-0.93, 1.62, 30.24], [0.93, 1.63, 28.51], [2.79, 1.63, 40.59], [1.86, 3.23, 40.6], [-1.86, 3.23, 39.0], [2.79, 1.63, 37.22], [1.86, 3.24, 37.22], [-1.86, 3.24, 35.47], [2.79, 1.63, 33.71], [1.86, 3.24, 33.71], [-1.86, 3.24, 31.97], [2.79, 1.62, 30.18], [1.86, 3.24, 30.24], [-1.85, 3.24, 28.51], [0.0, 3.24, 40.59], [1.86, 0.01, 40.6], [3.72, 0.01, 39.0], [0.0, 3.24, 37.22], [1.86, 0.02, 37.22], [3.72, 0.02, 35.47], [0.0, 3.24, 33.71], [1.86, 0.02, 33.71], [3.72, 0.02, 31.97], [0.0, 3.23, 30.18], [1.86, 0.01, 30.24], [3.72, 0.01, 28.51]], "relaxed_positions_A": [[2.79, 4.83, 7.4], [3.81, 2.98, 8.13], [1.09, 1.81, 8.13], [3.47, 0.04, 8.13], [0.0, 3.22, 9.23], [2.79, 1.61, 9.4], [-1.0, 1.85, 10.5], [1.69, 3.04, 10.5], [-0.68, 4.78, 10.5], [2.79, 4.83, 11.52], [0.0, 3.22, 12.39], [0.97, 1.36, 13.38], [3.92, 0.16, 13.38], [3.48, 3.31, 13.38], [2.79, 1.61, 14.39], [0.0, 0.0, 14.75], [1.82, 0.25, 15.76], [4.45, 1.45, 15.76], [2.1, 3.13, 15.76], [0.0, 3.22, 16.75], [2.79, 1.61, 17.6], [0.97, 4.58, 18.59], [-1.66, 3.38, 18.59], [0.69, 1.7, 18.59], [0.0, 0.0, 19.61], [0.0, 3.22, 19.96], [1.82, 3.47, 20.97], [-1.13, 4.67, 20.97], [-0.69, 1.52, 20.97], [2.79, 1.61, 21.83], [-0.0, 0.01, 22.66], [3.66, 3.19, 24.09], [0.99, 1.59, 24.08], [3.71, 0.08, 24.08], [-0.0, 3.23, 25.01], [2.79, 1.62, 25.26], [-0.91, 1.6, 27.23], [1.87, 3.27, 27.23], [1.83, 0.01, 27.23], [5.58, 0.01, 25.67], [-0.0, 0.01, 40.62], [-0.93, 1.62, 40.63], [0.93, 1.62, 39.03], [-0.0, 0.01, 37.25], [-0.93, 1.62, 37.25], [0.93, 1.62, 35.5], [-0.0, 0.01, 33.74], [-0.93, 1.62, 33.74], [0.93, 1.62, 31.99], [0.0, 0.01, 30.19], [-0.93, 1.62, 30.26], [0.93, 1.63, 28.52], [2.79, 1.62, 40.62], [1.86, 3.23, 40.63], [-1.86, 3.23, 39.03], [2.79, 1.62, 37.25], [1.86, 3.23, 37.25], [-1.86, 3.23, 35.5], [2.79, 1.62, 33.74], [1.86, 3.23, 33.74], [-1.86, 3.23, 31.99], [2.79, 1.62, 30.19], [1.86, 3.23, 30.26], [-1.86, 3.23, 28.52], [-0.0, 3.23, 40.62], [1.86, 0.01, 40.63], [3.72, 0.01, 39.03], [-0.0, 3.23, 37.25], [1.86, 0.01, 37.25], [3.72, 0.01, 35.5], [-0.0, 3.23, 33.74], [1.86, 0.01, 33.74], [3.72, 0.01, 31.99], [0.0, 3.23, 30.19], [1.86, 0.01, 30.26], [3.72, 0.01, 28.52]], "largest_force_eV_per_A": 0.028}, "notes_on_the_results": {"warnings": ["The Fermi level has reached r²SCAN's own conduction band, whose carriers hold it back, so the barriers are less sure. The edges are read just behind the relaxed atoms.", "A negative barrier's size isn't reliable, since the edges were corrected after the charge had settled, and the k-mesh misses the band's extremum. It means that there is little or no barrier, and that the other is about the gap.", "The joined cell has rearranged, moving an atom of Na in NaBiO₃ by 1.5 Å, and another search could end elsewhere.", "The crystals have begun to react or mix, and the values include that. These atoms have lost at least half of their shortest bonds to their own crystal, and are bonded to the other: 1 Bi of NaBiO₃ (from O to Zr) and 2 O of NaBiO₃ (from Bi to Zr)."]}, "run_times": ["structure search with the learned potential PET-MAD and D3 (76 atoms): 169 s on 16 vCPUs (Intel Xeon).", "r²SCAN+rVV10 potentials and edges of a bulk crystal in our DFT code (10 atoms): 9 s on 16 vCPUs (AMD EPYC).", "HSE06 band edges of a bulk crystal in our DFT code (10 atoms): 9 s on 16 vCPUs (AMD EPYC).", "r²SCAN+rVV10 relaxation of a slab in our DFT code, 3 runs (36 to 76 atoms): 48 to 263 s each on 16 vCPUs (AMD EPYC, Intel Xeon).", "r²SCAN+rVV10 single point of a slab in our DFT code, 3 runs (36 to 76 atoms): 50 to 234 s each on 16 vCPUs (AMD EPYC, Intel Xeon)."]}